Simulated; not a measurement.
{"series": "The size of an interstitial Rh in crystals with a gap, at the charge +2", "what_changes": "the host", "about": "These values are gathered from the members' own records, and the series may have further members that aren't given here. A pair of members is compared in the methods that have both. The methods disagree on it if two put it in opposite orders, each by more than any stated margin, and it's otherwise too close to tell if one is within that margin. Signs are counted likewise. A percentage is null where the mean size is within the margin. Agreement between methods doesn't show that they're right.", "quantities": [{"quantity": "the relaxation volume with the Fermi level tied to the conduction band's edge, in Å³", "methods_and_checks": ["Plane-wave PAW DFT, from supercells' stresses, with each method on its own lattice. Against measurements, and as a share of their mean size, HSE06 missed the volumes of 12 dopants in Si, Ge, GaAs and diamond by 20% on average, the pressure shifts of 16 levels in Si, Ge, GaAs and InP by 19%, and the traceless dipoles of 6 defects in Si and diamond by 26%, with every clear sign right. Most of those levels' shifts are largely the band's own. No other host was checked, and so no oxide or nitride."], "members": [{"member": "monoclinic HfO2", "HSE06": 9.0, "DD-r²SCAN": 11.0, "r²SCAN": 10.6}, {"member": "α-Al2O3", "HSE06": 33.0, "DD-r²SCAN": 32.3, "r²SCAN": 33.1}], "agreement": {"margin": 0.7, "all methods": {"on_each_member's_sign": {"agree": 2, "disagree": 0}, "on_each_pair's_order": {"agree": 1, "disagree": 0}}, "DD-r²SCAN against HSE06": {"on_each_member's_sign": {"agree": 2, "disagree": 0}, "on_each_pair's_order": {"agree": 1, "disagree": 0}, "mean_difference": 0.65, "mean_absolute_difference_as_percent_of_the_mean_size": 6.4, "mean_absolute_difference_in_changes_between_members_as_percent_of_their_mean_size": 11.3}, "r²SCAN against HSE06": {"on_each_member's_sign": {"agree": 2, "disagree": 0}, "on_each_pair's_order": {"agree": 1, "disagree": 0}, "mean_difference": 0.85, "mean_absolute_difference_as_percent_of_the_mean_size": 4.0, "mean_absolute_difference_in_changes_between_members_as_percent_of_their_mean_size": 6.2}}}]}